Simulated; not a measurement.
{"formula": "Ra2MgRuO6", "space_group": "Fm-3m", "property": "Bader charges", "method": {"name": "r²SCAN, with Bader's analysis of the density", "program": "our DFT code", "known_error": "In our tests on over 100 crystals, our DFT code's and VASP's mean charges of an element differed by 0.01 e in the median, and by about 0.3 e at most, in perchlorates, where our DFT code's match a calculation with all the electrons."}, "notes": ["A Bader charge is not an oxidation state: in a salt it's usually smaller, and in an alloy it also counts how the atoms share the space.", "Our own script averages the atoms' charges, and gives any maximum of the density on a bond between two like atoms of a non-metal or metalloid to those atoms.", "Electrons between the atoms, as in an electride, count as an atom's unless the density has a maximum there.", "The values leave out spin–orbit coupling.", "The remaining notes are on the crystal's structure and ground state.", "Nearly all the compounds of Ra from which the hull is built are copies of like elements' compounds, so a missing competing phase is likelier than usual.", "Without a U, r²SCAN can turn an insulating oxide or halide with moments into a metal.", "The magnetic orders were compared without spin–orbit coupling, which is strong on Ru, and can change which is lowest.", "r²SCAN can give a metal moments that are too large, or that the real one lacks, and can choose the wrong order."], "caution": "The crystal's structure or ground state is in some doubt; see the notes after the results.", "structure": {"cell": {"a": 8.179}, "sites": [["Ra", "8c", 0.25, 0.25, 0.25], ["Mg", "4a", 0, 0, 0], ["Ru", "4b", 0.5, 0.5, 0.5], ["O", "24e", 0.2629, 0, 0]], "relaxed_in": "r²SCAN", "starting_structure": "a guess, made by putting other elements into another crystal's structure, with its cell estimated from like compounds, by learned potentials and a fit to DFT's volumes"}, "values": {"mean_charges_e": {"Ra": 1.64, "Mg": 1.77, "Ru": 2.18, "O": -1.2}, "mean_basin_volumes_Å3": {"Ra": 23.2, "Mg": 4.9, "Ru": 9.3, "O": 12.7}}, "ground_state": {"method": "r²SCAN", "program": "our DFT code", "energy_above_hull_meV_per_atom": 21, "magnetic_order": "antiferromagnetic"}, "notes_on_the_results": {"notes": ["The remaining notes are on the crystal's structure and ground state.", "The Ru ions lie on a symmetry axis and, by a rough count from the net moment, may have their d level partly filled. Uniform strains that split it led to no clearly lower state, but no run started from a Jahn–Teller distortion that alternates from ion to ion. So r²SCAN could have missed a gap that needs such a distortion, or an order of the orbitals or charges."]}, "run_times": {"this_property": ["Our DFT code, r²SCAN single point with Bader charges (20 atoms, 432 k-points, spin-polarised): 32 s on 16 vCPUs (Intel Xeon)."]}}